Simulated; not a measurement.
{"property": "ideal tensile strength", "host": "Mo", "host_structure": "bcc", "load": "tension along [1 0 0]", "guest": "Zn on 1 of 16 Mo sites", "cell": "Mo15Zn", "series": ["The ideal strength of bcc Mo in tension along [1 0 0], with a guest on 1 of 16 Mo sites", "The ideal strength of bcc Mo in tension along [1 0 0], by its share of Zn on Mo sites"], "definition": "The crystal is stretched along [1 0 0], which is z, with its atoms and the other five stresses relaxed. The x axis is along [0 1 0]. The guests form an ordered, neutral superlattice, whether or not so much would dissolve. Its planes of guests can set the peak, so a random solution's strength may be quite different. The ideal strength is the first peak of the true stress against the engineering strain, along a path that keeps the cell's periodicity and the symmetry that the load leaves. It is an upper bound for a crystal with no defects, and real ones usually fail far below it.", "method": "r²SCAN, PBEsol and RPBE each relaxed the crystal and followed its own path, in VASP 6.6.1 (a patched build), in a cell of 16 atoms with 432 k-points and Methfessel–Paxton smearing of 0.2 eV. All values are from plane waves to 600 eV and the PAW datasets Mo_sv_GW and Zn_GW. Stresses were corrected for the basis's Pulay stress. An optimiser of ours relaxed whatever the load's symmetry leaves free, until what was left should change the stress by about 1% or 0.02 GPa, though a point, even the peak, can be some 6% high where the crystal is about to give way. The highest point was then nudged, within that symmetry, and relaxed again more tightly. A fall of under 2% or 0.12 GPa isn't counted as a peak. The peak is the highest calculated point, so its strain can be off by half a step, and its stress can be about 2% low. The runs had no spin, and at the highest stress a start from parallel moments found no lower state. With no load, the cell was also relaxed from a shake, which found nothing over 0.015 eV lower. The pure host's path, on its own usual k-mesh, was tested near its highest stress, and further back if it was unstable there. The test took the phonons by finite displacements (Phonopy), at the 32 wavevectors of a supercell of 32 atoms with 216 k-points, and long waves in every direction from the elastic constants under that stress. It misses instabilities at other wavevectors, and any that has healed by that strain. Wavevectors are in the conventional cell's reciprocal vectors. There is no spin–orbit coupling, zero-point motion or temperature.", "known_errors": "Values of this sort haven't been checked against measurements. In a sample of cases, a finer k-mesh with less smearing moved most peaks by under 1%, but several metals' by up to 7%. Where a curve pauses, the mesh can also decide whether that pause counts as the first peak, and so change the value severalfold. Single points in a second code, our DFT code, on the same structures gave most peak stresses within 2%, and all over 1 GPa within 6%. A metal's first slope is less certain than its peak. In tests of a metal with a guest, the finer mesh moved changes from the pure host of under 20% by up to 2 percentage points, so a smaller change means little.", "peak_stress_GPa": {"r2SCAN": 25.4, "PBEsol": 24.3, "RPBE": 22.1}, "agreement": "The methods span 3.3 GPa, or 14% of their mean size.", "strain_at_the_peak_percent": {"r2SCAN": 12.5, "PBEsol": 12.5, "RPBE": 12.5}, "how_the_path_ends": {"r2SCAN, PBEsol and RPBE": "The stress passes through a smooth peak."}, "earlier_instability": "Whether a distortion that the path forbids sets in earlier wasn't tested. In r²SCAN, in the pure host, no tested phonon or long wave is clearly unstable at a strain of 12.5%, where the stress is 100% of its highest.", "pure_host_peak_stress_on_the_same_k_points_GPa": {"r2SCAN": 31.6, "PBEsol": 30.1, "RPBE": 27.4}, "change_from_the_pure_host_percent": {"r2SCAN": -19.4, "PBEsol": -19.2, "RPBE": -19.5}, "agreement_on_the_change": "The methods agree on the sign. They span 0.3 percentage points, or 2% of their mean size.", "unstrained_crystal": {"space_group": "Pm-3m (221)", "conventional_cell_to_which_the_indices_refer_as_a_mean_over_the_supercell": {"r2SCAN": {"a_ang": 3.145}, "PBEsol": {"a_ang": 3.124}, "RPBE": {"a_ang": 3.172}}, "volume_that_the_guest_adds_good_to_about_1_r2SCAN_ang3": -1.5, "structure_r2SCAN": {"cell_ang": [[0.0, 6.291, 0.0], [6.291, 0.0, 0.0], [0.0, 0.0, -6.291]], "atoms_ang": ["Mo 1.586 4.705 -4.705", "Mo 4.705 1.586 -4.705", "Mo 0.000 0.000 -3.145", "Mo 1.586 1.586 -1.586", "Mo 3.145 0.000 0.000", "Mo 0.000 3.145 0.000", "Mo 1.586 1.586 -4.705", "Mo 3.145 3.145 -3.145", "Mo 4.705 1.586 -1.586", "Mo 1.586 4.705 -1.586", "Mo 3.145 3.145 0.000", "Mo 4.705 4.705 -4.705", "Mo 0.000 3.145 -3.145", "Mo 3.145 0.000 -3.145", "Mo 4.705 4.705 -1.586", "Zn 0.000 0.000 0.000"]}}, "path_r2SCAN": {"columns": ["strain_percent", "stress_GPa", "energy_meV_per_atom", "volume_change_percent", "strain_along_x_percent", "strain_along_y_percent", "the_Mo–Mo_bond_that_stretches_most_ang"], "rows": ["0.0 | 0.01 | 0.0 | 0.0 | 0.0 | 0.0 | 3.172", "1.0 | 3.36 | 1.6 | 0.4 | -0.3 | -0.3 | 3.206", "2.5 | 8.03 | 9.9 | 1.1 | -0.7 | -0.7 | 3.259", "5.0 | 14.7 | 37.2 | 2.1 | -1.4 | -1.4 | 3.348", "7.5 | 20.0 | 78.0 | 3.1 | -2.1 | -2.1 | 3.435", "10.0 | 23.9 | 129.0 | 4.0 | -2.8 | -2.8 | 3.52", "12.5 | 25.4 | 185.7 | 4.5 | -3.6 | -3.6 | 3.616", "15.0 | 24.8 | 242.1 | 4.7 | -4.6 | -4.6 | 3.708"]}, "path_PBEsol_strain_percent_and_stress_GPa": "0.0 0.0; 1.0 3.23; 2.5 7.74; 5.0 14.3; 7.5 19.6; 10.0 23.3; 12.5 24.3; 13.8 23.9; 15.0 23.0", "path_RPBE_strain_percent_and_stress_GPa": "0.0 0.0; 1.0 2.95; 2.5 7.05; 5.0 13.0; 7.5 17.7; 10.0 20.9; 11.2 21.8; 12.5 22.1; 13.8 21.8; 15.0 21.1", "at_the_highest_stress_r2SCAN": {"space_group": "P4/mmm (123)", "stresses_xx_yy_zz_yz_xz_xy_GPa_tension_positive": [0.0, 0.0, 25.4, 0.0, 0.0, 0.0], "bonds_in_the_cell_with_their_lengths_unstrained_and_here_ang": ["4 Mo–Mo: 3.17 to 3.62", "2 Mo–Zn: 3.15 to 3.54", "6 Mo–Mo: 3.15 to 3.54", "4 Mo–Mo: 3.12 to 3.46", "8 Mo–Mo: 2.72 to 2.80", "16 Mo–Mo: 2.73 to 2.80", "8 Mo–Mo: 2.70 to 2.75", "4 more sets", "12 Mo–Mo: 3.15 to 3.03", "4 Mo–Zn: 3.15 to 3.03", "8 Mo–Mo: 3.17 to 3.03"], "structure": {"cell_ang": [[0.0, 6.063, 0.0], [6.063, 0.0, 0.0], [0.0, 0.0, -7.077]], "atoms_ang": ["Mo 1.516 4.547 -5.269", "Mo 4.547 1.516 -5.269", "Mo 0.000 0.000 -3.538", "Mo 1.516 1.516 -1.808", "Mo 3.031 0.000 0.000", "Mo 0.000 3.031 0.000", "Mo 1.516 1.516 -5.269", "Mo 3.031 3.031 -3.538", "Mo 4.547 1.516 -1.808", "Mo 1.516 4.547 -1.808", "Mo 3.031 3.031 0.000", "Mo 4.547 4.547 -5.269", "Mo 0.000 3.031 -3.538", "Mo 3.031 0.000 -3.538", "Mo 4.547 4.547 -1.808", "Zn 0.000 0.000 0.000"]}}, "run_times": ["r²SCAN relaxation of the crystal, in VASP, 2 runs (1 atoms): 29 to 178 s each on 16 vCPUs (AMD EPYC).", "r²SCAN relaxations of the crystal with its guest, in VASP (16 atoms): 2,108 s on 32 vCPUs (AMD EPYC).", "r²SCAN relaxations along the path, in VASP, 4 runs (16 atoms): 1,178 to 1,286 s each on 32 vCPUs (AMD EPYC, Intel Xeon).", "r²SCAN relaxations along the path, in VASP, 2 runs (1 atoms): 404 to 839 s each on 16 vCPUs (AMD EPYC).", "r²SCAN phonons and stiffness of the unstrained crystal, in VASP (32 atoms): 2,504 s on 32 vCPUs (Intel Xeon).", "r²SCAN phonons and stiffness of the strained crystal, in VASP (32 atoms): 2,670 s on 32 vCPUs (Intel Xeon).", "r²SCAN single point at the peak, and a trial of moments, in VASP (16 atoms): 1,860 s on 32 vCPUs (AMD EPYC).", "PBEsol relaxation of the crystal, in VASP (16 atoms): 335 s on 32 vCPUs (AMD EPYC).", "PBEsol relaxations along the path, in VASP, 2 runs (16 atoms): 773 to 1,395 s each on 32 vCPUs (AMD EPYC).", "PBEsol relaxation of the crystal, in VASP (1 atoms): 20 s on 16 vCPUs (AMD EPYC).", "PBEsol relaxations along the path, in VASP (1 atoms): 135 s on 16 vCPUs (AMD EPYC).", "RPBE relaxation of the crystal, in VASP (16 atoms): 337 s on 32 vCPUs (AMD EPYC).", "RPBE relaxations along the path, in VASP, 2 runs (16 atoms): 1,389 to 1,822 s each on 32 vCPUs (AMD EPYC, Intel Xeon).", "RPBE relaxation of the crystal, in VASP (1 atoms): 20 s on 16 vCPUs (AMD EPYC).", "RPBE relaxations along the path, in VASP (1 atoms): 184 s on 16 vCPUs (AMD EPYC)."]}